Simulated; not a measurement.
{"subject": "Diffusion of the Si vacancy along the coincidence interface of B20 CoSi(001) with N-terminated TiN(111)", "series": ["Vacancies, alone or with a guest, diffusing along the coincidence interface of B20 CoSi(001) with N-terminated TiN(111), in which the moving element changes", "Diffusion of the Si vacancy along interfaces of CoSi (B20), in which the liner or cap changes"], "method": "Plane-wave PAW r²SCAN, at a cutoff of 510 eV, with no spin–orbit coupling, zero-point energy, tunnelling or entropy. The periodic cell has 249 sites and one defect, 8.8 Å from its images. Its size is fixed, as are the atoms at its second interface, 13.5 Å away through the CoSi and 8.8 Å on the other side. The perfect crystal's cell has 128 sites, and meshes that are about as dense. A learned potential proposed the defect's forms and the hops between them, some of several atoms at once, from 4.5 Å into the CoSi, where heights are negative, to 1.0 Å beyond the interface. An optimiser of ours then relaxed on r²SCAN's forces the forms that might be lowest, and the forms and saddles of the lowest routes, aiming at 0.03 eV/Å, on 3 k-points and with a Gaussian smearing of 0.25 eV. Those runs had no spin. Hops in which atoms pass from site to site in a ring round the cell, or that take an antisite about half its width from the rest of the defect, were left out. Each relaxed hop was traced from end to end, in steps that move no atom by more than about 1 Å, so a short one may have no points but its ends and its top. No frequencies were calculated. Each energy is a single point on 24 k-points, with a search for lower electronic states, extrapolated from a smearing of 0.15 eV. There the program solves a few k-points and interpolates to the rest, and the search's trials take a coarser mesh. The other methods are such single points on r²SCAN's deciding structures, on 24 k-points, scaled to their own volume of CoSi: PBEsol (480 eV, lengths × 1.0007) and RPBE (480 eV, lengths × 1.0174). Lengths, charges and moments are r²SCAN's. A route is a chain of hops that carries the defect on without end, at least partly along the named direction, and its migration barrier is its highest point over that defect's lowest form. Either element could hop into the vacancy, making antisites near it (up to three in the search's starts), so the defect is any such group that lacks one Si atom, and it travels whole. Routes that need a second vacancy are left out. The clean interface has the crystal's composition, and a strongly bound defect may mean that a real one doesn't. Each migration barrier counts from the lowest state in its own cell, so where the interface binds the mover it can have a higher one than the crystal and still carry more.", "known_errors": "In random cases without a gap, a second search, twice as hard and on another potential, changed the easiest direction's value by 0.03 eV on average (2% of the mean value), and by over 0.1 eV in 4 of 32, and the other direction's by 0.02 eV on average (1% of the mean value), and by over 0.1 eV in 3 of 32. In tests, mostly of metals' grain boundaries, a new search in a cell of about twice the area changed the easiest direction's value by 0.15 eV on average (8% of the mean value), and by over 0.1 eV in 7 of 12, and the other direction's by 0.13 eV on average (6% of the mean value), and by over 0.1 eV in 3 of 11. One ordered boundary or interface at 0 K isn't a real one, which is more disordered and has many routes. ", "lab_check": "This sort missed its lab check, of activation energies along wires' interfaces. Differences between liners or caps were off by 0.39 eV, or 128% of their measured size. Real liners and caps are often amorphous, and ours are crystals.", "clean_interface": {"method": "r²SCAN", "surface_cells_of_wire_and_partner": [6, 15], "angle_between_their_shortest_lattice_vectors_deg": 0.0, "wire_strain_percent": 0, "partner_principal_strains_percent": [1.5, -2.4], "wire_thickness_A": 13.5, "partner_thickness_A": 8.8, "wire_atoms_in_a_full_layer": 24, "wire_atoms_added_at_the_interface": 0, "wires_outer_layers": [{"atoms": 24, "spacing_from_the_partners_first_layer_A": 2.03}], "pairs_across_the_interface": {"Co-N": {"shortest_A": 1.83, "within_2.36_A": {"pairs_per_nm2": 7.8, "mean_A": 1.98}}, "Co-Ti": {"shortest_A": 2.67, "within_3.43_A": {"pairs_per_nm2": 9.5, "mean_A": 3.05}}, "Si-N": {"shortest_A": 1.73, "within_2.18_A": {"pairs_per_nm2": 6.9, "mean_A": 1.8}}, "Si-Ti": {"shortest_A": 2.82, "within_3.25_A": {"pairs_per_nm2": 9.5, "mean_A": 3.06}}}, "work_of_separation_J_m2": 1.67, "work_of_adhesion_against_a_perfect_face_J_m2": 1.67, "work_of_parting_one_layer_within_the_wire_J_m2": 3.31, "doubts": ["Some of these results are doubtful; see the notes after them."], "found_by": "learned potentials' searches over translations and the number of the wire's formula units, with the lowest forms relaxed in r²SCAN. The orientation and termination were chosen, and the interface was kept sharp.", "notes_on_the_results": {"doubts": ["It has an electronic state 0.53 eV a cell below the one in which it was relaxed."]}}, "doubts": ["Some of these results are doubtful; see the notes after them."], "in_the_perfect_crystal": [{"defect": "the Si vacancy", "searched": {"PET-MAD": {"starts": 277, "forms": 213, "paths": 27}, "r²SCAN": {"forms": 8, "paths": 1}}, "forms": [{"form": "A", "emptiest_Si_site_before_it_was_emptied": {"neighbours_A": {"Co": [2.29, 2.31, 2.31, 2.31, 2.4, 2.4, 2.4], "Si": [2.71, 2.71, 2.71, 2.71, 2.71, 2.71]}, "next_atom_beyond_those_A": 3.59, "Voronoi_volume_A3": 10.6}, "nearest_atom_to_that_site_now_A": 2.31, "over_the_lowest_form_eV": {"r²SCAN": 0.0}}, {"form": "B", "antisites": ["Co on Si, 2.3 Å from the empty site"], "element_of_the_empty_site": "Co", "emptiest_Co_site_before_it_was_emptied": {"neighbours_A": {"Si": [2.29, 2.31, 2.31, 2.31, 2.4, 2.4, 2.4], "Co": [2.7, 2.7, 2.7, 2.7, 2.7, 2.7]}, "next_atom_beyond_those_A": 3.59, "Voronoi_volume_A3": 10.5}, "nearest_atom_to_that_site_now_A": 2.1, "over_the_lowest_form_eV": {"r²SCAN": 0.57}}, {"form": "C", "antisites": ["Co on Si, 2.4 Å from the empty site"], "element_of_the_empty_site": "Co", "emptiest_Co_site_before_it_was_emptied": {"neighbours_A": {"Si": [2.29, 2.31, 2.31, 2.31, 2.4, 2.4, 2.4], "Co": [2.7, 2.7, 2.7, 2.7, 2.7, 2.7]}, "next_atom_beyond_those_A": 3.59, "Voronoi_volume_A3": 10.5}, "nearest_atom_to_that_site_now_A": 2.12, "over_the_lowest_form_eV": {"r²SCAN": 0.61}}, {"form": "D", "antisites": ["Co on Si, 3.6 Å from the empty site"], "element_of_the_empty_site": "Co", "emptiest_Co_site_before_it_was_emptied": {"neighbours_A": {"Si": [2.29, 2.31, 2.31, 2.31, 2.4, 2.4, 2.4], "Co": [2.7, 2.7, 2.7, 2.7, 2.7, 2.7]}, "next_atom_beyond_those_A": 3.59, "Voronoi_volume_A3": 10.5}, "nearest_atom_to_that_site_now_A": 2.19, "over_the_lowest_form_eV": {"r²SCAN": 0.73}}, {"form": "E", "antisites": ["Co on Si, 4.2 Å from the empty site"], "element_of_the_empty_site": "Co", "emptiest_Co_site_before_it_was_emptied": {"neighbours_A": {"Si": [2.29, 2.31, 2.31, 2.31, 2.4, 2.4, 2.4], "Co": [2.7, 2.7, 2.7, 2.7, 2.7, 2.7]}, "next_atom_beyond_those_A": 3.59, "Voronoi_volume_A3": 10.5}, "nearest_atom_to_that_site_now_A": 2.18, "over_the_lowest_form_eV": {"r²SCAN": 0.76}}, {"form": "F", "antisites": ["Co on Si, 4.5 Å from the empty site"], "element_of_the_empty_site": "Co", "emptiest_Co_site_before_it_was_emptied": {"neighbours_A": {"Si": [2.29, 2.31, 2.31, 2.31, 2.4, 2.4, 2.4], "Co": [2.7, 2.7, 2.7, 2.7, 2.7, 2.7]}, "next_atom_beyond_those_A": 3.59, "Voronoi_volume_A3": 10.5}, "nearest_atom_to_that_site_now_A": 2.2, "over_the_lowest_form_eV": {"r²SCAN": 0.79}}, {"form": "G", "antisites": ["Co on Si, 4.1 Å from the empty site"], "element_of_the_empty_site": "Co", "emptiest_Co_site_before_it_was_emptied": {"neighbours_A": {"Si": [2.29, 2.31, 2.31, 2.31, 2.4, 2.4, 2.4], "Co": [2.7, 2.7, 2.7, 2.7, 2.7, 2.7]}, "next_atom_beyond_those_A": 3.59, "Voronoi_volume_A3": 10.5}, "nearest_atom_to_that_site_now_A": 2.24, "over_the_lowest_form_eV": {"r²SCAN": 0.83}}], "main_hops": [{"hop": 1, "between_forms": ["A", "A"], "atoms_that_move_A": [["Si", 2.51]], "Si_at_the_top": {"neighbours_A": {"Co": [2.1, 2.17, 2.21, 2.4, 2.45], "Si": [2.28]}, "next_atom_beyond_those_A": 2.88, "Voronoi_volume_A3": 12.8, "Bader_charge_e": 0.69, "moment_muB": 0.0}, "top_over_its_two_ends_eV": {"r²SCAN": [1.07, 1.07]}, "top_over_the_lowest_form_eV": {"r²SCAN": 1.07}}], "lowest_route_in_any_direction": {"hops_in_a_repeat": 2, "repeat_A": 4.38, "highest_hop": 1, "migration_barrier_eV": {"r²SCAN": 1.07, "PBEsol": 1.03, "RPBE": 0.92}}}], "at_the_interface": [{"defect": "the Si vacancy", "searched": {"PET-MAD": {"starts": 810, "forms": 300, "paths": 860}, "r²SCAN": {"forms": 20, "paths": 16, "further_tops_looked_at": 7}}, "forms": [{"form": "A", "antisites": ["Co on Si, 3.8 Å from the empty site"], "element_of_the_empty_site": "Co", "emptiest_Co_site_before_it_was_emptied": {"height_A": -0.75, "neighbours_A": {"N": [2.05, 2.09]}, "next_atom_beyond_those_A": 2.32, "Voronoi_volume_A3": 10.5}, "nearest_atom_to_that_site_now_A": 2.14, "over_the_lowest_form_eV": {"r²SCAN": 0.0}}, {"form": "B", "antisites": ["Co on Si, 3.6 Å from the empty site"], "atoms_between_sites": ["Si"], "element_of_the_empty_site": "Si", "emptiest_Si_site_before_it_was_emptied": {"height_A": -1.78, "neighbours_A": {"Co": [2.24, 2.26, 2.33, 2.38, 2.39, 2.62], "Si": [2.47, 2.66, 2.69, 2.7, 2.77]}, "next_atom_beyond_those_A": 2.96, "Voronoi_volume_A3": 11.4}, "nearest_atom_to_that_site_now_A": 1.97, "host_atoms_well_off_their_sites": 1, "over_the_lowest_form_eV": {"r²SCAN": 0.03}}, {"form": "C", "emptiest_Si_site_before_it_was_emptied": {"height_A": -1.78, "neighbours_A": {"Co": [2.24, 2.26, 2.33, 2.38, 2.39, 2.62], "Si": [2.47, 2.66, 2.69, 2.7, 2.77]}, "next_atom_beyond_those_A": 2.96, "Voronoi_volume_A3": 11.4}, "nearest_atom_to_that_site_now_A": 2.19, "over_the_lowest_form_eV": {"r²SCAN": 0.06}}, {"form": "D", "emptiest_Si_site_before_it_was_emptied": {"height_A": -1.76, "neighbours_A": {"Co": [2.25, 2.27, 2.29, 2.39, 2.41, 2.46], "Si": [2.56, 2.59, 2.65, 2.71, 2.74]}, "next_atom_beyond_those_A": 3.01, "Voronoi_volume_A3": 11.2}, "nearest_atom_to_that_site_now_A": 1.42, "host_atoms_well_off_their_sites": 1, "over_the_lowest_form_eV": {"r²SCAN": 0.22}}, {"form": "E", "emptiest_Si_site_before_it_was_emptied": {"height_A": -0.76, "neighbours_A": {"N": [1.83]}, "next_atom_beyond_those_A": 2.31, "Voronoi_volume_A3": 10.8}, "nearest_atom_to_that_site_now_A": 1.98, "over_the_lowest_form_eV": {"r²SCAN": 0.28}}, {"form": "F", "emptiest_Si_site_before_it_was_emptied": {"height_A": -1.76, "neighbours_A": {"Co": [2.25, 2.27, 2.29, 2.39, 2.41, 2.46], "Si": [2.56, 2.59, 2.65, 2.71, 2.74]}, "next_atom_beyond_those_A": 3.01, "Voronoi_volume_A3": 11.2}, "nearest_atom_to_that_site_now_A": 2.27, "over_the_lowest_form_eV": {"r²SCAN": 0.29}}, {"form": "G", "atoms_between_sites": ["Co", "Si"], "element_of_the_empty_site": "Co", "emptiest_Co_site_before_it_was_emptied": {"height_A": -0.86, "neighbours_A": {"N": [1.83]}, "next_atom_beyond_those_A": 2.24, "Voronoi_volume_A3": 10.8}, "nearest_atom_to_that_site_now_A": 1.44, "host_atoms_well_off_their_sites": 2, "over_the_lowest_form_eV": {"r²SCAN": 0.49}}, {"form": "H", "emptiest_Si_site_before_it_was_emptied": {"height_A": -0.79, "neighbours_A": {"N": [1.82]}, "next_atom_beyond_those_A": 2.27, "Voronoi_volume_A3": 10.6}, "nearest_atom_to_that_site_now_A": 2.0, "over_the_lowest_form_eV": {"r²SCAN": 0.53}}, {"form": "I", "emptiest_Si_site_before_it_was_emptied": {"height_A": -3.13, "neighbours_A": {"Co": [2.19, 2.28, 2.28, 2.29, 2.44, 2.45, 2.56], "Si": [2.64, 2.65, 2.69, 2.69, 2.71, 2.78]}, "next_atom_beyond_those_A": 3.53, "Voronoi_volume_A3": 10.5}, "nearest_atom_to_that_site_now_A": 2.23, "over_the_lowest_form_eV": {"r²SCAN": 0.75}}, {"form": "J", "emptiest_Si_site_before_it_was_emptied": {"height_A": -1.77, "neighbours_A": {"Co": [2.21, 2.25, 2.32, 2.33, 2.38, 2.42], "Si": [2.5, 2.68, 2.69, 2.73, 2.84], "N": [2.9]}, "next_atom_beyond_those_A": 3.28, "Voronoi_volume_A3": 11.2}, "nearest_atom_to_that_site_now_A": 2.13, "over_the_lowest_form_eV": {"r²SCAN": 0.9}}, {"form": "K", "emptiest_Si_site_before_it_was_emptied": {"height_A": -3.09, "neighbours_A": {"Co": [2.27, 2.29, 2.32, 2.34, 2.36, 2.42, 2.47], "Si": [2.7, 2.71, 2.72, 2.73, 2.74, 2.81]}, "next_atom_beyond_those_A": 3.47, "Voronoi_volume_A3": 10.7}, "nearest_atom_to_that_site_now_A": 2.27, "over_the_lowest_form_eV": {"r²SCAN": 0.96}}, {"form": "L", "emptiest_Si_site_before_it_was_emptied": {"height_A": -3.7, "neighbours_A": {"Co": [2.26, 2.29, 2.33, 2.36, 2.42, 2.56, 2.73], "Si": [2.65, 2.65, 2.74, 2.8]}, "next_atom_beyond_those_A": 2.86, "Voronoi_volume_A3": 11.5}, "nearest_atom_to_that_site_now_A": 2.31, "over_the_lowest_form_eV": {"r²SCAN": 1.09}}, {"form": "M", "emptiest_Si_site_before_it_was_emptied": {"height_A": -3.02, "neighbours_A": {"Co": [2.3, 2.34, 2.34, 2.35, 2.37, 2.37, 2.4]}, "next_atom_beyond_those_A": 2.65, "Voronoi_volume_A3": 10.8}, "nearest_atom_to_that_site_now_A": 2.21, "over_the_lowest_form_eV": {"r²SCAN": 1.19}}, {"form": "N", "emptiest_Si_site_before_it_was_emptied": {"height_A": -3.05, "neighbours_A": {"Co": [2.2, 2.25, 2.27, 2.32, 2.42, 2.52, 2.54], "Si": [2.61, 2.69, 2.73, 2.74, 2.8]}, "next_atom_beyond_those_A": 3.25, "Voronoi_volume_A3": 10.9}, "nearest_atom_to_that_site_now_A": 2.22, "over_the_lowest_form_eV": {"r²SCAN": 1.21}}], "main_hops": [{"hop": 1, "between_forms": ["C", "I"], "atoms_that_move_A": [["Si", 2.26]], "Si_at_the_top": {"height_A": -2.38, "neighbours_A": {"Co": [2.17, 2.17, 2.27, 2.32, 2.51], "Si": [2.32]}, "next_atom_beyond_those_A": 2.75, "Voronoi_volume_A3": 13.2, "Bader_charge_e": 0.59, "moment_muB": -0.03}, "top_over_its_two_ends_eV": {"r²SCAN": [0.84, 0.15]}, "top_over_the_lowest_form_eV": {"r²SCAN": 0.9}}, {"hop": 2, "between_forms": ["D", "K"], "atoms_that_move_A": [["Si", 2.43], ["Si", 1.3]], "Si_at_the_top": {"height_A": -2.01, "neighbours_A": {"Co": [2.21, 2.24, 2.25, 2.32, 2.63, 2.77], "Si": [2.42]}, "next_atom_beyond_those_A": 3.01, "Voronoi_volume_A3": 13.5, "Bader_charge_e": 0.55, "moment_muB": -0.02}, "top_over_its_two_ends_eV": {"r²SCAN": [0.84, 0.1]}, "top_over_the_lowest_form_eV": {"r²SCAN": 1.06}}, {"hop": 3, "between_forms": ["C", "K"], "atoms_that_move_A": [["Si", 2.44]], "Si_at_the_top": {"height_A": -2.06, "neighbours_A": {"Co": [2.15, 2.17, 2.25, 2.35], "Si": [2.31]}, "next_atom_beyond_those_A": 2.86, "Voronoi_volume_A3": 13.2, "Bader_charge_e": 0.5, "moment_muB": -0.02}, "top_over_its_two_ends_eV": {"r²SCAN": [1.19, 0.28]}, "top_over_the_lowest_form_eV": {"r²SCAN": 1.25}}, {"hop": 4, "between_forms": ["D", "I"], "atoms_that_move_A": [["Si", 2.43], ["Si", 1.35]], "Si_at_the_top": {"height_A": -2.15, "neighbours_A": {"Co": [2.14, 2.16, 2.29, 2.29], "Si": [2.26]}, "next_atom_beyond_those_A": 2.74, "Voronoi_volume_A3": 13.2, "Bader_charge_e": 0.47, "moment_muB": -0.03}, "top_over_its_two_ends_eV": {"r²SCAN": [1.11, 0.57]}, "top_over_the_lowest_form_eV": {"r²SCAN": 1.32}}, {"hop": 5, "between_forms": ["L", "M"], "atoms_that_move_A": [["Si", 2.35]], "Si_at_the_top": {"height_A": -2.97, "neighbours_A": {"Co": [2.17, 2.2, 2.27, 2.31, 2.41], "Si": [2.54]}, "next_atom_beyond_those_A": 3.03, "Voronoi_volume_A3": 13.2, "Bader_charge_e": 0.52, "moment_muB": -0.04}, "top_over_its_two_ends_eV": {"r²SCAN": [0.41, 0.3]}, "top_over_the_lowest_form_eV": {"r²SCAN": 1.49}}, {"hop": 6, "between_forms": ["H", "M"], "atoms_that_move_A": [["Si", 2.74]], "Si_at_the_top": {"height_A": -1.58, "neighbours_A": {"Co": [2.12, 2.16, 2.27, 2.28], "Si": [2.37]}, "next_atom_beyond_those_A": 2.7, "Voronoi_volume_A3": 12.7, "Bader_charge_e": 0.76, "moment_muB": -0.04}, "top_over_its_two_ends_eV": {"r²SCAN": [1.1, 0.45]}, "top_over_the_lowest_form_eV": {"r²SCAN": 1.64}}, {"hop": 7, "between_forms": ["L", "N"], "atoms_that_move_A": [["Si", 2.7], ["Si", 2.57]], "Si_at_the_top": {"height_A": -3.74, "neighbours_A": {"Co": [2.24, 2.26, 2.33, 2.36, 2.43, 2.53, 2.76], "Si": [2.68, 2.7, 2.74, 2.77]}, "next_atom_beyond_those_A": 2.96, "Voronoi_volume_A3": 11.6, "Bader_charge_e": 0.52, "moment_muB": -0.03}, "top_over_its_two_ends_eV": {"r²SCAN": [0.66, 0.54]}, "top_over_the_lowest_form_eV": {"r²SCAN": 1.75}}, {"hop": 8, "between_forms": ["J", "N"], "atoms_that_move_A": [["Si", 2.41]], "Si_at_the_top": {"height_A": -2.18, "neighbours_A": {"Co": [2.14, 2.2, 2.26, 2.39, 2.56], "Si": [2.36]}, "next_atom_beyond_those_A": 2.86, "Voronoi_volume_A3": 13.3, "Bader_charge_e": 0.62, "moment_muB": -0.04}, "top_over_its_two_ends_eV": {"r²SCAN": [0.85, 0.54]}, "top_over_the_lowest_form_eV": {"r²SCAN": 1.75}}], "lowest_route_along_[100]": {"hops_in_a_repeat": 4, "repeat_A": {"[100]": 8.76, "[010]": 0.0}, "highest_hop": 4, "migration_barrier_eV": {"r²SCAN": 1.32, "PBEsol": 1.35, "RPBE": 1.08}}, "lowest_route_along_[010]": {"hops_in_a_repeat": 10, "repeat_A": {"[100]": 13.15, "[010]": 13.15}, "highest_hop": 8, "migration_barrier_eV": {"r²SCAN": 1.75, "PBEsol": 1.72, "RPBE": 1.53}}}], "result": {"in the perfect crystal": {"migration_barrier_eV": {"r²SCAN": 1.07, "PBEsol": 1.03, "RPBE": 0.92}}, "along [100]": {"migration_barrier_eV": {"r²SCAN": 1.32, "PBEsol": 1.35, "RPBE": 1.08}}, "along [010]": {"migration_barrier_eV": {"r²SCAN": 1.75, "PBEsol": 1.72, "RPBE": 1.53}}, "segregation_energy_eV_negative_if_bound": {"r²SCAN": -1.14, "PBEsol": -1.22, "RPBE": -0.95}, "easiest_top_over_the_lowest_state_in_the_perfect_crystal_eV": {"r²SCAN": 0.18, "PBEsol": 0.13, "RPBE": 0.13}, "easiest_direction_less_the_perfect_crystal_eV": {"r²SCAN": 0.25, "PBEsol": 0.31, "RPBE": 0.16}, "agreement": "The methods agree on the sign. In r²SCAN, PBEsol and RPBE the migration barrier is higher along the interface. They span 0.15 eV, or 48% of the largest.", "with_the_segregation_energy_counted": {"about": "That difference plus the segregation energy is the change in the activation energy of the flux that this defect carries, while it's dilute and in equilibrium with the perfect crystal. A strongly bound one soon fills its sites, and then gains less. Another defect may carry more.", "easiest_direction_less_the_perfect_crystal_eV": {"r²SCAN": -0.89, "PBEsol": -0.91, "RPBE": -0.79}, "agreement": "The methods agree on the sign. In r²SCAN, PBEsol and RPBE that flux has a lower activation energy along the interface. They span 0.12 eV, or 13% of the largest."}, "log10_rates": {"about": "The common logarithm of (kT/h) exp(−E/kT), per second, with that migration barrier as E. The prefactor is assumed, and entropies and correlation are left out, so it may be off by a few powers of ten. It's for a defect that is already there.", "at_100_C": {"easiest direction": {"r²SCAN": -4.9, "PBEsol": -5.3, "RPBE": -1.7, "spread": 3.6}, "perfect crystal": {"r²SCAN": -1.6, "PBEsol": -1.0, "RPBE": 0.5, "spread": 2.1}}, "at_400_C": {"easiest direction": {"r²SCAN": 3.3, "PBEsol": 3.0, "RPBE": 5.1, "spread": 2.1}, "perfect crystal": {"r²SCAN": 5.1, "PBEsol": 5.4, "RPBE": 6.3, "spread": 1.2}}}}, "structures": {"of": "the Si vacancy, at the interface, relaxed in r²SCAN", "cell_A": [[8.7644, 0.0, 0.0], [-4.3822, 13.1466, 0.0], [0.7467, -0.1852, 22.2947]], "interface_at_z_A": 11.15, "symbols": "Co Co Co Co Co Co Co Co Co Co Co Co Ti Ti Ti Ti Ti Ti Ti Ti Ti Ti Ti Ti Ti Ti Ti N N N N N N N N N N N N N N N Si Si Si Si Si Si Si Si Si Si Si Si Co Co Co Co Co Co Co Co Co Co Co Co Co Co Co Co Co Co Co Co Co Co Co Co Co Co Co Co Co Co Co Co Co Co Co Co Co Co Co Co Co Co Co Co Co Co Co Co Co Co Co Co Co Co Co Co Co Co Co Co N N N N N N N N N N N N N N N Ti Ti Ti Ti Ti Ti Ti Ti Ti Ti Ti Ti Ti Ti Ti N N N N N N N N N N N N N N N Ti Ti Ti Ti Ti Ti Ti Ti Ti Ti Ti Ti Ti Ti Ti N N N N N N N N N N N N N N N Si Si Si Si Si Si Si Si Si Si Si Si Si Si Si Si Si Si Si Si Si Si Si Si Si Si Si Si Si Si Si Si Si Si Si Si Si Si Si Si Si Si Si Si Si Si Si Si Si Si Si Si Si Si Si Si Si Si Si", "lowest_form_A": [[2.19, 0.26, 20.64], [2.17, 4.98, 20.78], [2.13, 9.24, 20.64], [6.23, 0.25, 20.74], [6.24, 5.01, 20.77], [-2.13, 9.06, 20.65], [-1.06, 11.27, 21.85], [3.29, 2.58, 21.79], [3.35, 7.0, 21.85], [3.39, 11.31, 21.54], [7.63, 2.66, 21.03], [-0.96, 6.96, 21.7], [0.03, 7.05, 18.05], [7.4, 4.31, 18.06], [-1.31, 9.66, 18.14], [5.98, 6.96, 17.9], [4.49, 4.38, 17.97], [-2.78, 12.29, 18.07], [4.48, 9.56, 18.07], [3.06, 6.92, 18.03], [1.6, 4.38, 18.03], [0.09, 1.75, 17.89], [3.06, 12.15, 18.19], [1.58, 9.6, 18.06], [6.02, 1.68, 18.02], [0.12, 12.3, 17.92], [3.07, 1.72, 18.06], [-1.41, 7.95, 19.09], [5.95, 5.24, 18.94], [-2.85, 10.47, 19.24], [4.56, 7.7, 19.06], [3.01, 5.2, 19.04], [8.91, 0.1, 19.11], [3.03, 10.43, 19.18], [1.57, 7.88, 19.21], [0.08, 5.27, 19.01], [7.46, 2.6, 19.04], [5.96, -0.02, 18.96], [0.19, 10.66, 19.1], [4.57, 2.64, 19.04], [3.08, 0.03, 19.01], [1.53, 2.6, 18.97], [-3.1, 11.27, 20.81], [1.3, 2.8, 20.68], [1.28, 7.08, 20.81], [0.89, 11.25, 20.68], [5.29, 2.73, 20.65], [5.33, 7.13, 20.63], [4.17, 0.26, 21.62], [4.19, 4.74, 21.66], [4.22, 9.08, 21.67], [8.55, 0.3, 20.89], [-0.21, 4.94, 20.76], [-0.11, 9.06, 21.65], [4.8, 10.56, 0.64], [0.27, 1.77, 0.31], [0.41, 6.21, 0.64], [0.45, 10.62, 0.65], [4.82, 1.88, 0.52], [4.82, 6.25, 0.68], [-0.84, 12.8, 1.57], [3.57, 4.01, 1.56], [3.55, 8.42, 1.61], [3.53, 12.8, 1.54], [-0.86, 3.97, 1.56], [-0.84, 8.39, 1.59], [1.32, 0.57, 2.81], [1.33, 4.92, 2.82], [1.34, 9.35, 2.86], [5.72, 0.58, 2.79], [5.73, 4.92, 2.81], [5.72, 9.33, 2.86], [-1.77, 11.53, 3.77], [2.6, 2.73, 3.72], [2.61, 7.14, 3.75], [2.61, 11.54, 3.75], [6.98, 2.73, 3.73], [-1.77, 7.13, 3.75], [4.78, 10.62, 5.04], [0.4, 1.83, 5.01], [0.41, 6.22, 5.01], [0.41, 10.63, 5.04], [4.8, 1.83, 5.01], [4.8, 6.21, 5.01], [-0.84, 12.79, 5.99], [3.52, 3.99, 5.91], [3.52, 8.44, 5.93], [3.5, 12.79, 5.96], [-0.87, 4.03, 5.94], [-0.84, 8.43, 5.97], [1.36, 0.57, 7.2], [1.33, 4.96, 7.16], [1.34, 9.39, 7.2], [5.7, 0.58, 7.23], [5.74, 4.93, 7.16], [5.76, 9.34, 7.19], [-1.77, 11.48, 8.21], [2.62, 2.75, 8.18], [2.58, 7.15, 8.11], [2.46, 11.58, 8.44], [6.96, 2.79, 8.18], [-1.75, 7.1, 8.11], [4.74, 10.56, 9.26], [0.36, 1.88, 9.21], [0.54, 6.18, 9.36], [0.36, 10.5, 10.01], [4.77, 2.01, 9.8], [6.72, 6.01, 10.42], [-1.07, 12.86, 10.28], [4.72, 6.17, 9.17], [3.63, 8.15, 10.26], [3.61, 12.89, 10.41], [-0.64, 4.04, 10.42], [-1.02, 8.25, 10.24], [7.42, 2.63, 11.84], [1.64, 13.0, 11.94], [5.97, 5.28, 11.96], [4.54, 2.59, 11.84], [3.05, -0.03, 12.08], [4.46, 7.93, 11.99], [2.98, 5.29, 11.88], [1.72, 2.48, 11.86], [8.93, -0.05, 12.02], [3.0, 10.51, 12.08], [1.54, 7.85, 12.02], [0.06, 5.18, 11.91], [0.17, 10.51, 11.99], [-1.38, 7.86, 12.0], [-2.74, 10.49, 11.99], [0.16, 3.48, 12.89], [7.47, 0.83, 12.97], [-1.34, 6.14, 13.0], [5.94, 3.56, 12.96], [4.54, 0.92, 12.87], [5.94, 8.73, 13.06], [4.5, 6.18, 12.94], [3.09, 3.5, 12.88], [1.61, 0.82, 13.09], [4.54, 11.4, 12.99], [3.04, 8.73, 13.02], [1.49, 6.09, 13.01], [1.56, 11.35, 13.15], [0.07, 8.78, 12.95], [-1.29, 11.41, 13.01], [7.44, 4.34, 14.25], [5.98, 1.72, 14.24], [5.95, 7.0, 14.29], [4.49, 4.38, 14.22], [3.08, 1.74, 14.26], [4.5, 9.63, 14.33], [3.02, 6.99, 14.29], [1.58, 4.33, 14.22], [0.12, 1.73, 14.27], [3.07, 12.24, 14.32], [1.56, 9.6, 14.36], [0.11, 6.98, 14.31], [0.13, 12.24, 14.34], [-1.33, 9.62, 14.34], [-2.8, 12.22, 14.33], [0.11, 5.21, 15.51], [7.43, 2.63, 15.45], [-1.33, 7.88, 15.52], [5.96, 5.26, 15.46], [4.52, 2.6, 15.47], [-2.79, 10.49, 15.56], [4.48, 7.87, 15.54], [3.05, 5.24, 15.45], [1.6, 2.62, 15.47], [8.88, -0.06, 15.56], [3.07, 10.49, 15.58], [1.58, 7.88, 15.55], [5.99, 0.0, 15.5], [0.11, 10.48, 15.56], [3.06, -0.01, 15.51], [-1.32, 6.12, 16.7], [5.98, 3.49, 16.67], [5.97, 8.77, 16.76], [4.48, 6.1, 16.7], [3.04, 3.49, 16.69], [4.5, 11.36, 16.82], [3.03, 8.72, 16.8], [1.56, 6.12, 16.73], [0.11, 3.5, 16.68], [7.43, 0.86, 16.69], [1.61, 11.37, 16.75], [0.11, 8.77, 16.79], [4.51, 0.9, 16.71], [-1.35, 11.38, 16.77], [1.6, 0.86, 16.73], [-3.15, 12.88, 0.64], [1.22, 4.11, 0.65], [1.28, 8.5, 0.73], [1.31, 12.83, 0.62], [5.75, 4.08, 0.55], [5.69, 8.44, 0.68], [-1.7, 10.63, 1.58], [2.66, 1.86, 1.5], [2.68, 6.25, 1.56], [2.65, 10.69, 1.48], [7.01, 1.88, 1.3], [-1.7, 6.22, 1.47], [4.84, 11.48, 2.88], [0.45, 2.68, 2.84], [0.47, 7.07, 2.89], [0.48, 11.49, 2.89], [4.87, 2.68, 2.84], [4.87, 7.07, 2.89], [3.48, 0.51, 3.7], [3.49, 4.88, 3.69], [3.47, 9.3, 3.72], [7.84, 0.53, 3.67], [-0.91, 4.88, 3.68], [-0.9, 9.28, 3.73], [-3.1, 12.84, 5.08], [1.27, 4.07, 5.04], [1.28, 8.48, 5.08], [1.28, 12.84, 5.1], [5.66, 4.05, 5.05], [5.68, 8.47, 5.07], [-1.7, 10.67, 5.93], [2.66, 1.87, 5.88], [2.66, 6.28, 5.87], [2.64, 10.68, 5.92], [7.02, 1.89, 5.9], [-1.7, 6.27, 5.89], [4.85, 11.49, 7.26], [0.46, 2.72, 7.19], [0.48, 7.13, 7.3], [0.44, 11.48, 7.46], [4.82, 2.69, 7.36], [4.86, 7.11, 7.18], [3.53, 0.55, 8.17], [3.45, 4.85, 8.02], [3.42, 9.24, 8.1], [7.79, 0.48, 8.12], [-0.96, 4.94, 8.19], [-0.82, 9.3, 8.18], [-3.17, 12.88, 9.44], [1.26, 4.08, 9.32], [1.29, 8.19, 10.27], [1.22, 12.84, 10.18], [5.68, 4.18, 9.48], [5.66, 8.41, 9.41], [-2.01, 10.45, 10.38], [2.36, 1.84, 10.33], [2.79, 5.97, 10.28], [2.76, 10.34, 10.37], [7.09, 1.87, 10.27]], "top_of_the_easiest_route_A": [[2.19, 0.26, 20.64], [2.17, 4.98, 20.78], [2.13, 9.24, 20.64], [6.23, 0.25, 20.74], [6.24, 5.01, 20.77], [-2.13, 9.06, 20.65], [-1.06, 11.27, 21.85], [3.29, 2.58, 21.79], [3.35, 7.0, 21.85], [3.39, 11.31, 21.54], [7.63, 2.66, 21.03], [-0.96, 6.96, 21.7], [0.03, 7.05, 18.05], [7.4, 4.31, 18.06], [-1.31, 9.66, 18.14], [5.98, 6.96, 17.9], [4.49, 4.38, 17.97], [-2.78, 12.29, 18.07], [4.48, 9.56, 18.07], [3.06, 6.92, 18.03], [1.6, 4.38, 18.03], [0.09, 1.75, 17.89], [3.06, 12.15, 18.19], [1.58, 9.6, 18.06], [6.02, 1.68, 18.02], [0.12, 12.3, 17.92], [3.07, 1.72, 18.06], [-1.41, 7.95, 19.09], [5.95, 5.24, 18.94], [-2.85, 10.47, 19.24], [4.56, 7.7, 19.06], [3.01, 5.2, 19.04], [8.91, 0.1, 19.11], [3.03, 10.43, 19.18], [1.57, 7.88, 19.21], [0.08, 5.27, 19.01], [7.46, 2.6, 19.04], [5.96, -0.02, 18.96], [0.19, 10.66, 19.1], [4.57, 2.64, 19.04], [3.08, 0.03, 19.01], [1.53, 2.6, 18.97], [-3.1, 11.27, 20.81], [1.3, 2.8, 20.68], [1.28, 7.08, 20.81], [0.89, 11.25, 20.68], [5.29, 2.73, 20.65], [5.33, 7.13, 20.63], [4.17, 0.26, 21.62], [4.19, 4.74, 21.66], [4.22, 9.08, 21.67], [8.55, 0.3, 20.89], [-0.21, 4.94, 20.76], [-0.11, 9.06, 21.65], [4.81, 10.54, 0.63], [0.27, 1.76, 0.3], [0.4, 6.2, 0.64], [0.45, 10.61, 0.64], [4.82, 1.87, 0.51], [4.81, 6.24, 0.68], [-0.84, 12.78, 1.56], [3.57, 3.99, 1.55], [3.55, 8.41, 1.61], [3.53, 12.77, 1.53], [-0.86, 3.95, 1.54], [-0.83, 8.38, 1.58], [1.31, 0.54, 2.8], [1.33, 4.9, 2.81], [1.34, 9.32, 2.86], [5.72, 0.55, 2.78], [5.73, 4.89, 2.79], [5.71, 9.3, 2.86], [-1.78, 11.49, 3.77], [2.59, 2.69, 3.7], [2.61, 7.1, 3.77], [2.6, 11.5, 3.74], [6.98, 2.7, 3.71], [-1.77, 7.1, 3.74], [4.78, 10.58, 5.04], [0.4, 1.79, 4.98], [0.4, 6.2, 4.99], [0.41, 10.58, 5.04], [4.79, 1.79, 4.98], [4.8, 6.17, 5.0], [-0.85, 12.73, 5.96], [3.52, 3.96, 5.87], [3.51, 8.38, 5.94], [3.49, 12.74, 5.94], [-0.86, 3.97, 5.89], [-0.85, 8.39, 5.96], [1.34, 0.49, 7.16], [1.29, 4.96, 7.08], [1.32, 9.34, 7.2], [5.69, 0.55, 7.21], [5.8, 4.89, 7.13], [5.75, 9.29, 7.19], [-1.77, 11.43, 8.22], [2.57, 2.62, 8.09], [2.56, 7.1, 8.17], [2.45, 11.54, 8.43], [6.99, 2.76, 8.12], [-1.77, 7.04, 8.07], [4.73, 10.53, 9.24], [0.34, 1.77, 9.16], [0.53, 6.11, 9.38], [0.32, 10.46, 9.99], [4.8, 1.83, 9.54], [4.78, 6.1, 9.2], [-1.1, 12.85, 10.28], [3.72, 3.92, 10.54], [3.64, 8.19, 10.27], [3.6, 12.85, 10.42], [-0.7, 4.1, 10.39], [-1.08, 8.12, 10.26], [7.39, 2.67, 11.78], [1.61, 13.02, 11.91], [6.02, 5.44, 11.96], [4.5, 2.67, 11.85], [3.04, 0.0, 12.06], [4.48, 7.94, 12.01], [3.06, 5.28, 11.9], [1.64, 2.51, 11.85], [8.92, -0.04, 12.01], [2.99, 10.53, 12.07], [1.56, 7.86, 12.01], [0.09, 5.19, 11.9], [0.17, 10.54, 11.98], [-1.34, 7.9, 12.09], [-2.74, 10.5, 11.99], [0.16, 3.49, 12.86], [7.44, 0.85, 12.95], [-1.3, 6.17, 13.11], [5.94, 3.59, 12.95], [4.53, 0.98, 12.85], [5.97, 8.76, 13.06], [4.54, 6.22, 13.03], [3.04, 3.51, 13.02], [1.59, 0.85, 13.06], [4.53, 11.42, 12.99], [3.06, 8.75, 13.03], [1.51, 6.1, 13.01], [1.56, 11.38, 13.14], [0.1, 8.83, 12.96], [-1.28, 11.44, 12.99], [7.44, 4.36, 14.25], [5.97, 1.77, 14.21], [5.97, 7.04, 14.32], [4.5, 4.41, 14.24], [3.07, 1.76, 14.26], [4.5, 9.65, 14.33], [3.02, 7.01, 14.3], [1.57, 4.35, 14.24], [0.11, 1.74, 14.26], [3.06, 12.27, 14.3], [1.57, 9.63, 14.36], [0.14, 7.0, 14.33], [0.13, 12.26, 14.33], [-1.33, 9.65, 14.34], [-2.8, 12.24, 14.32], [0.12, 5.21, 15.53], [7.42, 2.65, 15.43], [-1.32, 7.9, 15.53], [5.96, 5.26, 15.48], [4.52, 2.62, 15.47], [-2.8, 10.51, 15.57], [4.48, 7.88, 15.55], [3.05, 5.26, 15.47], [1.58, 2.62, 15.47], [8.87, -0.04, 15.55], [3.06, 10.51, 15.58], [1.58, 7.89, 15.54], [5.98, 0.03, 15.48], [0.11, 10.5, 15.56], [3.06, 0.01, 15.49], [-1.32, 6.13, 16.71], [5.98, 3.49, 16.67], [5.97, 8.78, 16.76], [4.48, 6.1, 16.71], [3.04, 3.49, 16.7], [4.5, 11.37, 16.81], [3.03, 8.73, 16.8], [1.56, 6.13, 16.74], [0.11, 3.5, 16.68], [7.43, 0.87, 16.69], [1.61, 11.39, 16.75], [0.11, 8.78, 16.8], [4.51, 0.91, 16.71], [-1.35, 11.4, 16.76], [1.6, 0.87, 16.73], [-3.15, 12.87, 0.64], [1.22, 4.1, 0.64], [1.28, 8.49, 0.72], [1.31, 12.82, 0.62], [5.75, 4.08, 0.55], [5.68, 8.43, 0.68], [-1.7, 10.61, 1.58], [2.66, 1.84, 1.49], [2.68, 6.24, 1.56], [2.65, 10.67, 1.48], [7.01, 1.86, 1.29], [-1.7, 6.2, 1.46], [4.84, 11.45, 2.87], [0.44, 2.65, 2.82], [0.48, 7.06, 2.88], [0.47, 11.46, 2.89], [4.87, 2.66, 2.82], [4.86, 7.04, 2.89], [3.47, 0.48, 3.69], [3.48, 4.84, 3.68], [3.46, 9.26, 3.72], [7.83, 0.49, 3.66], [-0.91, 4.85, 3.66], [-0.9, 9.24, 3.72], [-3.12, 12.8, 5.05], [1.29, 4.04, 5.01], [1.28, 8.43, 5.09], [1.27, 12.81, 5.09], [5.65, 4.02, 5.04], [5.67, 8.42, 5.08], [-1.71, 10.62, 5.93], [2.66, 1.84, 5.86], [2.69, 6.2, 5.92], [2.63, 10.64, 5.92], [7.02, 1.84, 5.87], [-1.7, 6.24, 5.86], [4.84, 11.44, 7.24], [0.49, 2.69, 7.18], [0.46, 7.09, 7.31], [0.42, 11.43, 7.45], [4.78, 2.69, 7.3], [4.8, 6.98, 7.21], [3.49, 0.48, 8.13], [2.14, 4.53, 9.0], [3.4, 9.19, 8.1], [7.78, 0.42, 8.09], [-0.85, 4.84, 8.1], [-0.84, 9.22, 8.19], [2.31, 1.91, 10.28], [1.25, 8.2, 10.25], [1.21, 12.82, 10.13], [5.61, 4.05, 9.3], [5.64, 8.36, 9.36], [-2.03, 10.39, 10.37], [1.21, -0.31, 9.42], [2.85, 6.16, 10.38], [2.75, 10.35, 10.36], [7.09, 1.86, 10.22], [6.75, 6.0, 10.38]]}, "notes_on_the_results": {"doubts": ["For the Si vacancy, at the interface: in r²SCAN, the cell without the defect is magnetic, which may be an artefact.", "For the Si vacancy, at the interface: the final single point at its lowest form is magnetic, which lowers it by 0.97 eV in r²SCAN, and it wasn't relaxed in that state.", "For the Si vacancy, at the interface: the final single point at its highest point along [100] is magnetic, which lowers it by 0.83 eV in r²SCAN, and it wasn't relaxed in that state.", "For the Si vacancy, at the interface: the final single point at its highest point along [010] is magnetic, which lowers it by 0.84 eV in r²SCAN, and it wasn't relaxed in that state.", "For the Si vacancy, in the perfect crystal: the final single point at its lowest form is magnetic, which lowers it by 0.19 eV in r²SCAN, and it wasn't relaxed in that state.", "For the Si vacancy, in the perfect crystal: the final single point at its highest point in any direction is magnetic, which lowers it by 0.16 eV in r²SCAN, and it wasn't relaxed in that state.", "r²SCAN gives CoSi moments here that are probably that functional's error, and which have moved its values at such interfaces by up to about 30%. So the other methods are the better guide."]}, "run_times": ["search for forms and paths on the learned potential PET-MAD (248 atoms): 22,858 s on 16 vCPUs (AMD EPYC).", "r²SCAN relaxations of forms, paths and saddles in the DFT code, 37 runs (248 atoms): 190 to 2,128 s each on 16 vCPUs (AMD EPYC, Intel Xeon).", "search for forms and paths on the learned potential PET-MAD, 10 runs (127 to 248 atoms): 2 to 2,018 s each on 8 vCPUs (AMD EPYC, Intel Xeon).", "r²SCAN single point, with a search for lower electronic states, in the DFT code, 22 runs (248 atoms): 304 to 880 s each on one H100.", "PBEsol stresses of the perfect crystal, for its lattice, in the DFT code (8 atoms): 11 s on 16 vCPUs (AMD EPYC).", "PBEsol single point, with a search for lower electronic states, in the DFT code, 6 runs (248 to 249 atoms): 37 to 50 s each on one H100.", "RPBE stresses of the perfect crystal, for its lattice, in the DFT code (8 atoms): 11 s on 16 vCPUs (AMD EPYC).", "RPBE single point, with a search for lower electronic states, in the DFT code, 5 runs (248 atoms): 88 to 179 s each on one H100.", "r²SCAN single point, with a search for lower electronic states, in the DFT code, 10 runs (127 to 249 atoms): 32 to 430 s each on one H200.", "RPBE single point, with a search for lower electronic states, in the DFT code, 4 runs (127 to 249 atoms): 22 to 133 s each on one H200.", "r²SCAN relaxations of forms, paths and saddles in the DFT code, 6 runs (127 atoms): 252 to 568 s each on 8 vCPUs (AMD EPYC).", "PBEsol single point, with a search for lower electronic states, in the DFT code, 3 runs (127 to 128 atoms): 23 to 27 s each on one H200."]}